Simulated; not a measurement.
{"formula": "Cs2US2F2", "space_group": "C2/m", "property": "orbital make-up of the electronic states", "method": {"name": "r²SCAN+rVV10, with Löwdin's projections of the states", "program": "our DFT code", "known_error": "In our tests on 61 crystals, our DFT code and VASP agreed within 0.05 eV on a centre and 1 point on a share nine times in ten, but another choice of orbitals often changes a share by 10 to 60% of itself, and typically moves a centre by 0.1 eV, or by 0.3 for an early metal's d and 0.7 for a metal's p."}, "notes": ["Our DFT code projects the states on free atoms' orbitals, made orthogonal by Löwdin's method, and our own script averages over energy, so counts and shares are approximate.", "A shell's centre is the mean energy of the middle 80% of its filled states, over all its element's atoms, and its marks are the means around their 10% and 90% points. Its count includes its share of the bonds, so a formally empty shell has one too.", "What a shell has below the lowest energy that is counted, as in the 2s bands of N, O and F, is left out, so its count can be short.", "Energies are from the valence-band top, and states are counted down to −12 eV, or −17 for Cs 5p. A shell may have gaps between its marks, so its centre is a mean and needn't be a level. Weight in a distant band can pull a mark far out, and the centre too.", "In reality the 5f states of U are much changed by spin–orbit coupling and by correlation, which are left out, so their figures are only a rough guide.", "The shares of the highest filled and the lowest empty state are means over any states that are degenerate with them. Those within 0.3 eV can differ, since a flatter band nearby can outweigh that state.", "The rest of the states lies in shells that aren't named, such as most elements' outer s, or in no orbital, as between the atoms. Most metals' empty p shells aren't projected on, so their neighbours' counts and shares take in part of that weight.", "The empty d shell of Cs isn't projected on, so the other atoms' shares take in part of that weight.", "The d shell of U is wide enough to take in part of the neighbours' states, so its weight in the filled states can be too high.", "These states are calculated without spin–orbit coupling, which would split Cs 5p.", "The remaining notes are on the crystal's structure and ground state.", "A partly filled 5f shell has several states in r²SCAN, and a calculation can end in one that is up to 0.1 eV per atom above the lowest, with another gap and another ranking of the magnetic orders.", "The ground state's moments on uranium are the spins alone, without the orbital moments that spin–orbit coupling brings. The real moments on uranium, and their order, may be quite different, or they may vanish.", "r²SCAN puts the filled 5f levels of uranium too high and the empty ones too low, so the real gap may be much wider than r²SCAN's.", "With spin–orbit coupling a gap in r²SCAN+rVV10 is usually too narrow, so it needn't be nearer the real one than the gap without.", "r²SCAN+rVV10 can choose the wrong magnetic order, or give one to a crystal that really has none."], "caution": "The crystal's structure or ground state is in some doubt; see the notes after the results.", "structure": {"cell": {"a": 13.763, "b": 4.08, "c": 7.931, "beta": 119.02}, "sites": [["Cs", "4i", 0.1699, 0, 0.6832], ["U", "2a", 0, 0, 0], ["S", "4i", 0.4559, 0, 0.7432], ["F", "4i", 0.1723, 0, 0.0649]], "relaxed_in": "r²SCAN+rVV10", "starting_structure": "a guess, made by putting other elements into another crystal's structure, and relaxing or resizing it with learned potentials"}, "values": {"filled_shells": {"Cs 5p": {"electrons_per_atom": 5.9, "centre_eV": -8.81, "lower_mark_eV": -9.2, "upper_mark_eV": -7.9}, "U 6d": {"electrons_per_atom": 1.7, "centre_eV": -3.9, "lower_mark_eV": -7.6, "upper_mark_eV": -2.1}, "U 5f": {"electrons_per_atom": 2.8, "centre_eV": -0.84, "lower_mark_eV": -4.3, "upper_mark_eV": 0.0}, "S 3p": {"electrons_per_atom": 4.8, "centre_eV": -2.36, "lower_mark_eV": -3.4, "upper_mark_eV": -1.8}, "F 2p": {"electrons_per_atom": 5.5, "centre_eV": -5.89, "lower_mark_eV": -7.1, "upper_mark_eV": -5.4}}, "shares_within_0.3_eV_of_the_valence_band_top_percent": {"U 5f": 90, "S 3p": 7, "U 6d": 1, "F 2p": 1, "the rest": 1}, "shares_within_0.3_eV_of_the_conduction_band_bottom_percent": {"U 5f": 88, "S 3p": 4, "F 2p": 4, "U 6d": 1, "the rest": 3}, "shares_of_the_highest_filled_state_percent": {"U 5f": 86, "S 3p": 11, "U 6d": 1, "F 2p": 1, "the rest": 1}, "shares_of_the_lowest_empty_state_percent": {"U 5f": 87, "S 3p": 8, "F 2p": 3, "the rest": 3}}, "ground_state": {"method": "r²SCAN+rVV10", "program": "our DFT code", "energy_above_hull_meV_per_atom": 0, "magnetic_order": "antiferromagnetic", "kind_of_order_is_decided_in_this_method": false}, "notes_on_the_results": {"notes": ["The highest energy at which Cs 5p holds most of the states is −8.33 eV, and the next band begins 1.55 eV above that.", "The remaining notes are on the crystal's structure and ground state.", "In its magnetic order, a distortion strains the crystal by up to 0.3%, which is averaged out in the structure that is given."]}, "run_times": {"this_property": ["Our DFT code, r²SCAN+rVV10 single point with density of states (28 atoms, 36 k-points, 280-point k-mesh for the density of states, spin-polarised): 26 min on 16 vCPUs (Intel Xeon)."]}}